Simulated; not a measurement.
{"subject": "Diffusion of Ta in place of Al, with one Al vacancy, along the Σ5 (310)[001] symmetric tilt boundary of Al3Sc (L12)", "series": ["Vacancies, alone or with a guest, diffusing along the Σ5 (310)[001] symmetric tilt boundary of Al3Sc (L12), in which the moving element changes", "Diffusion of Ta in place of Al, with one Al vacancy, along grain boundaries of Al3Sc (L12), in which the boundary changes"], "method": "Plane-wave PAW r²SCAN, at a cutoff of 330 eV, with no spin–orbit coupling, zero-point energy, tunnelling or entropy. The periodic cell has 176 sites and one defect, 8.2 Å from its images. Its size is fixed, as are the atoms at its second boundary, 14.6 Å away. The perfect crystal's cell has 108 sites, and meshes that are about as dense. A learned potential proposed the defect's forms and the hops between them, some of several atoms at once, within about 4.5 Å of the boundary. An optimiser of ours then relaxed on r²SCAN's forces the forms that might be lowest, and the forms and saddles of the lowest routes, aiming at 0.03 eV/Å, on 4 k-points and with a Gaussian smearing of 0.25 eV. Those runs had no spin. It passed by those of the host's hops that the potential, corrected by the case's DFT results, put about 0.3 eV or more under their route's top. Hops in which atoms pass from site to site in a ring round the cell, or that take an antisite about half its width from the rest of the defect, were left out. Each relaxed hop was traced from end to end, in steps that move no atom by more than about 1 Å, so a short one may have no points but its ends and its top. No frequencies were calculated. Each energy is a single point on 19 k-points, with a search for lower electronic states, extrapolated from a smearing of 0.15 eV. There the program solves a few k-points and interpolates to the rest, and the search's trials take a coarser mesh. The other methods are such single points on r²SCAN's deciding structures, on 19 k-points, scaled to their own volume of Al3Sc: PBEsol (300 eV, lengths × 0.9961) and RPBE (300 eV, lengths × 1.0128). Lengths, charges and moments are r²SCAN's. A route is a chain of hops that carries Ta on without end, at least partly along the named direction, and its migration barrier is its highest point over that defect's lowest form. A guest and its vacancy or extra atom travel together, within about half the cell's width, so routes on which they part are left out. Of the host's atoms only Al was sent from site to site, so forms and routes with antisites weren't sought, though any that turned up count. They could raise or lower the barrier. Each migration barrier counts from the lowest state in its own cell, so where the boundary binds the mover it can have a higher one than the crystal and still carry more.", "known_errors": "In random cases without a gap, a second search, twice as hard and on another potential, changed the easiest direction's value by 0.03 eV on average (2% of the mean value), and by over 0.1 eV in 4 of 32, and the other direction's by 0.02 eV on average (1% of the mean value), and by over 0.1 eV in 3 of 32. In tests, mostly of metals' grain boundaries, a new search in a cell of about twice the area changed the easiest direction's value by 0.15 eV on average (8% of the mean value), and by over 0.1 eV in 7 of 12, and the other direction's by 0.13 eV on average (6% of the mean value), and by over 0.1 eV in 3 of 11. One ordered boundary or interface at 0 K isn't a real one, which is more disordered and has many routes. ", "lab_check": "Too few measurements could be compared to pass or fail our migration barriers in conducting compounds. The mean error of r²SCAN was 1.56 eV for 3 loosely measured activation energies of guests in films of TiN (205% of their size, with all of ours too high). Such measurements disagree widely, and a film may have open gaps between its grains.", "clean_boundary": {"method": "r²SCAN", "crystal": "L12", "sigma": 5, "disorientation_deg": 36.87, "energy_J_m2": 0.948, "excess_volume_A": 0.36, "work_of_separation_J_m2": 2.34, "roomiest_hole_radius_A": 2.33, "roomiest_hole_radius_in_the_bulk_A": 2.04, "repeat_in_coincidence_cells": 1, "found_by": "A search of 14,203 trials on interatomic potentials, ranked by the learned PET-MAD, varied the grains' slide, the boundary's number of atoms and its repeat, at the crystal's composition. r²SCAN relaxed the lowest candidates, and this is the lowest of those that ended soundly, or the simplest that ties with it."}, "in_the_perfect_crystal": [{"defect": "Ta in place of Al, with one Al vacancy", "searched": {"PET-MAD": {"starts": 30, "forms": 9, "paths": 18}, "r²SCAN": {"forms": 2, "paths": 1}}, "forms": [{"form": "A", "Ta": {"neighbours_A": {"Al": [2.82, 2.82, 2.82, 2.82, 2.82, 2.82, 2.84, 2.84], "Sc": [2.93, 2.93, 2.96, 2.96]}, "next_atom_beyond_those_A": 4.06, "Voronoi_volume_A3": 16.6, "from_the_nearest_Al_site_A": 0.01, "Bader_charge_e": -0.7}, "emptiest_Al_site_before_it_was_emptied": {"neighbours_A": {"Sc": [2.89, 2.89, 2.89, 2.89], "Al": [2.89, 2.89, 2.89, 2.89, 2.89, 2.89, 2.89, 2.89]}, "next_atom_beyond_those_A": 4.09, "Voronoi_volume_A3": 17.1}, "nearest_atom_to_that_site_now_A": 2.86, "Ta_to_that_A": 4.07, "over_the_lowest_form_eV": {"r²SCAN": 0.0}}, {"form": "B", "Ta": {"neighbours_A": {"Al": [2.8, 2.8, 2.83, 2.84, 2.86, 2.87, 2.87], "Sc": [2.94, 2.94, 2.96, 2.96]}, "next_atom_beyond_those_A": 3.93, "Voronoi_volume_A3": 18.4, "from_the_nearest_Al_site_A": 0.09, "Bader_charge_e": -0.63}, "emptiest_Al_site_before_it_was_emptied": {"neighbours_A": {"Sc": [2.89, 2.89, 2.89, 2.89], "Al": [2.89, 2.89, 2.89, 2.89, 2.89, 2.89, 2.89, 2.89]}, "next_atom_beyond_those_A": 4.09, "Voronoi_volume_A3": 17.1}, "nearest_atom_to_that_site_now_A": 2.81, "Ta_to_that_A": 2.81, "over_the_lowest_form_eV": {"r²SCAN": 0.58}}], "main_hops": [{"hop": 1, "between_forms": ["B", "B"], "atoms_that_move_A": [["Ta", 2.73]], "Ta_at_the_top": {"neighbours_A": {"Al": [2.62, 2.62, 3.0, 3.0, 3.15, 3.15], "Sc": [2.77, 2.77]}, "next_atom_beyond_those_A": 3.73, "Voronoi_volume_A3": 21.4, "Bader_charge_e": -0.9, "moment_muB": 0.53}, "top_over_its_two_ends_eV": {"r²SCAN": [0.98, 0.98]}, "top_over_the_lowest_form_eV": {"r²SCAN": 1.56}}], "lowest_route_in_any_direction": {"hops_in_a_repeat": 6, "repeat_A": 4.09, "highest_hop": 1, "migration_barrier_eV": {"r²SCAN": 1.56, "PBEsol": 1.5, "RPBE": 1.52}}}], "at_the_boundary": [{"defect": "Ta in place of Al, with one Al vacancy", "searched": {"PET-MAD": {"starts": 292, "forms": 271, "paths": 213}, "r²SCAN": {"forms": 29, "paths": 16, "further_tops_looked_at": 2}}, "forms": [{"form": "A", "Ta": {"height_A": 1.02, "neighbours_A": {"Al": [2.62, 2.68, 2.68, 2.69, 2.73, 2.73, 2.74, 2.74], "Sc": [3.07, 3.07]}, "next_atom_beyond_those_A": 3.74, "Voronoi_volume_A3": 16.3, "from_the_nearest_Al_site_A": 0.15}, "emptiest_Al_site_before_it_was_emptied": {"height_A": 0.86, "neighbours_A": {"Al": [2.65, 2.7, 2.72, 2.72, 2.72, 2.76, 2.82, 2.82], "Sc": [3.01, 3.01]}, "next_atom_beyond_those_A": 3.91, "Voronoi_volume_A3": 16.8}, "nearest_atom_to_that_site_now_A": 2.6, "Ta_to_that_A": 4.09, "over_the_lowest_form_eV": {"r²SCAN": 0.0}}, {"form": "B", "Ta": {"height_A": 1.02, "neighbours_A": {"Al": [2.68, 2.7, 2.73, 2.8, 2.88, 2.95, 3.05, 3.14], "Sc": [3.04, 3.06, 3.23]}, "next_atom_beyond_those_A": 3.74, "Voronoi_volume_A3": 19.1, "from_the_nearest_Al_site_A": 0.27}, "emptiest_Al_site_before_it_was_emptied": {"height_A": 0.86, "neighbours_A": {"Al": [2.65, 2.7, 2.72, 2.72, 2.72, 2.76, 2.82, 2.82], "Sc": [3.01, 3.01]}, "next_atom_beyond_those_A": 3.91, "Voronoi_volume_A3": 16.8}, "nearest_atom_to_that_site_now_A": 2.45, "Ta_to_that_A": 2.68, "over_the_lowest_form_eV": {"r²SCAN": 1.12}}, {"form": "C", "Ta": {"height_A": 3.6, "neighbours_A": {"Al": [2.64, 2.69, 2.8, 2.81, 2.82, 2.87, 2.89], "Sc": [2.91, 2.96, 2.98, 3.14]}, "next_atom_beyond_those_A": 4.02, "Voronoi_volume_A3": 17.8, "from_the_nearest_Al_site_A": 0.06}, "emptiest_Al_site_before_it_was_emptied": {"height_A": 2.92, "neighbours_A": {"Al": [2.72, 2.72, 2.87, 2.87, 2.88, 2.9, 2.91, 2.91], "Sc": [2.91, 2.91, 3.05, 3.05]}, "next_atom_beyond_those_A": 3.95, "Voronoi_volume_A3": 17.1}, "nearest_atom_to_that_site_now_A": 2.47, "Ta_to_that_A": 2.84, "over_the_lowest_form_eV": {"r²SCAN": 2.92}}, {"form": "D", "Ta": {"height_A": 2.88, "neighbours_A": {"Al": [2.64, 2.69, 2.75, 2.76, 2.78, 2.91, 2.94], "Sc": [2.94, 2.96, 3.1, 3.18]}, "next_atom_beyond_those_A": 3.58, "Voronoi_volume_A3": 17.5, "from_the_nearest_Al_site_A": 0.29}, "emptiest_Al_site_before_it_was_emptied": {"height_A": 3.56, "neighbours_A": {"Al": [2.71, 2.71, 2.87, 2.87, 2.88, 2.88, 2.95, 2.95], "Sc": [2.88, 2.92, 2.92, 3.04]}, "next_atom_beyond_those_A": 4.09, "Voronoi_volume_A3": 16.9}, "nearest_atom_to_that_site_now_A": 2.3, "Ta_to_that_A": 3.1, "over_the_lowest_form_eV": {"r²SCAN": 2.94}}], "main_hops": [{"hop": 1, "between_forms": ["one that isn't listed", "one that isn't listed"], "atoms_that_move_A": [["Al", 2.57]], "Al_at_the_top": {"height_A": 1.71, "neighbours_A": {"Al": [2.55, 2.67, 2.73, 3.11, 3.17], "Sc": [2.72, 2.9]}, "next_atom_beyond_those_A": 3.28, "Voronoi_volume_A3": 21.2}, "top_over_the_lowest_form_eV": {"r²SCAN": 2.11}}, {"hop": 2, "between_forms": ["A", "B"], "atoms_that_move_A": [["Al", 2.77], ["Ta", 2.66]], "Ta_at_the_top": {"height_A": 0.81, "neighbours_A": {"Al": [2.6, 2.65, 2.69, 2.77, 2.98, 3.14], "Sc": [3.02]}, "next_atom_beyond_those_A": 3.31, "Voronoi_volume_A3": 21.0}, "top_over_its_two_ends_eV": {"r²SCAN": [2.13, 1.0]}, "top_over_the_lowest_form_eV": {"r²SCAN": 2.13}}, {"hop": 3, "between_forms": ["one that isn't listed", "one that isn't listed"], "atoms_that_move_A": [["Ta", 3.23], ["Al", 2.1], ["Al", 0.84]], "Ta_at_the_top": {"height_A": 0.12, "neighbours_A": {"Sc": [2.71, 2.94, 3.14], "Al": [2.72, 2.74, 2.79, 2.81, 3.07]}, "next_atom_beyond_those_A": 3.43, "Voronoi_volume_A3": 20.8, "moment_muB": 0.54}, "top_over_the_lowest_form_eV": {"r²SCAN": 3.82}}, {"hop": 4, "between_forms": ["D", "C"], "atoms_that_move_A": [["Ta", 3.07]], "Ta_at_the_top": {"height_A": 3.09, "neighbours_A": {"Al": [2.58, 2.72, 2.87, 3.07, 3.08, 3.13], "Sc": [2.73, 2.87]}, "next_atom_beyond_those_A": 3.4, "Voronoi_volume_A3": 20.8}, "top_over_its_two_ends_eV": {"r²SCAN": [0.98, 1.0]}, "top_over_the_lowest_form_eV": {"r²SCAN": 3.92}}], "lowest_route_along_[001]": {"hops_in_a_repeat": 8, "repeat_A": {"[001]": 4.09, "[1-30]": 0.0}, "highest_hop": 2, "migration_barrier_eV": {"r²SCAN": 2.13, "PBEsol": 2.01, "RPBE": 1.95}}, "lowest_route_along_[1-30]": {"hops_in_a_repeat": 32, "repeat_A": {"[001]": 0.0, "[1-30]": 12.92}, "highest_hop": 4, "migration_barrier_eV": {"r²SCAN": 3.92, "PBEsol": 3.69, "RPBE": 3.57}}}], "result": {"in the perfect crystal": {"migration_barrier_eV": {"r²SCAN": 1.56, "PBEsol": 1.5, "RPBE": 1.52}}, "along [001]": {"migration_barrier_eV": {"r²SCAN": 2.13, "PBEsol": 2.01, "RPBE": 1.95}}, "along [1-30]": {"migration_barrier_eV": {"r²SCAN": 3.92, "PBEsol": 3.69, "RPBE": 3.57}}, "segregation_energy_eV_negative_if_bound": {"r²SCAN": -2.54, "PBEsol": -2.43, "RPBE": -2.2}, "easiest_top_over_the_lowest_state_in_the_perfect_crystal_eV": {"r²SCAN": -0.41, "PBEsol": -0.42, "RPBE": -0.25}, "easiest_direction_less_the_perfect_crystal_eV": {"r²SCAN": 0.57, "PBEsol": 0.52, "RPBE": 0.43}, "agreement": "The methods agree on the sign. In r²SCAN, PBEsol and RPBE the migration barrier is higher along the boundary. They span 0.14 eV, or 25% of the largest.", "with_the_segregation_energy_counted": {"about": "That difference plus the segregation energy is the change in the activation energy of the flux that this defect carries, while it's dilute and in equilibrium with the perfect crystal. A strongly bound one soon fills its sites, and then gains less. Another defect may carry more.", "easiest_direction_less_the_perfect_crystal_eV": {"r²SCAN": -1.97, "PBEsol": -1.91, "RPBE": -1.77}, "agreement": "The methods agree on the sign. In r²SCAN, PBEsol and RPBE that flux has a lower activation energy along the boundary. They span 0.20 eV, or 10% of the largest."}, "log10_rates": {"about": "The common logarithm of (kT/h) exp(−E/kT), per second, with that migration barrier as E. The prefactor is assumed, and entropies and correlation are left out, so it may be off by a few powers of ten. It's for a defect that is already there.", "at_100_C": {"easiest direction": {"r²SCAN": -15.9, "PBEsol": -14.3, "RPBE": -13.4, "spread": 2.5}, "perfect crystal": {"r²SCAN": -8.2, "PBEsol": -7.4, "RPBE": -7.6, "spread": 0.8}}, "at_400_C": {"easiest direction": {"r²SCAN": -2.8, "PBEsol": -1.9, "RPBE": -1.5, "spread": 1.3}, "perfect crystal": {"r²SCAN": 1.5, "PBEsol": 1.9, "RPBE": 1.8, "spread": 0.4}}}}, "structures": {"of": "Ta in place of Al, with one Al vacancy, at the boundary, relaxed in r²SCAN", "cell_A": [[8.1732, 0.0, 0.0], [4.0866, 12.923, 0.0], [0.0, 0.0, 29.1493]], "boundary_at_z_A": 14.57, "symbols": "Sc Sc Sc Sc Sc Sc Al Al Al Al Al Al Al Al Al Al Al Al Al Al Al Al Al Al Sc Sc Sc Sc Sc Sc Sc Sc Sc Sc Sc Sc Sc Sc Sc Sc Sc Sc Sc Sc Sc Sc Sc Sc Sc Sc Sc Sc Sc Sc Sc Sc Sc Sc Sc Sc Sc Sc Al Al Al Al Al Al Al Al Al Al Al Al Al Al Al Al Al Al Al Al Al Al Al Al Al Al Al Al Al Al Al Al Al Al Al Al Al Al Al Al Al Al Al Al Al Al Al Al Al Al Al Al Al Al Al Al Al Al Al Al Al Al Al Al Al Al Al Al Al Al Al Al Al Al Al Al Al Al Al Al Al Al Al Al Al Al Al Al Al Al Al Al Al Al Al Al Al Al Al Al Al Al Al Al Al Al Al Al Al Al Al Al Ta", "lowest_form_A": [[3.06, 11.27, 1.95], [1.02, 10.69, 28.38], [1.02, 3.98, 28.72], [7.15, 11.27, 1.95], [5.11, 10.69, 28.38], [5.11, 3.98, 28.72], [3.06, 8.68, 0.65], [3.06, 2.18, 0.86], [1.02, 6.67, 1.2], [1.02, 0.28, 1.24], [3.06, 4.71, 1.86], [3.06, 8.88, 27.26], [3.06, 2.26, 27.37], [3.06, 12.73, 28.6], [3.06, 6.12, 28.77], [7.15, 8.68, 0.65], [7.15, 2.18, 0.86], [5.11, 6.67, 1.2], [5.11, 0.28, 1.24], [7.15, 4.71, 1.86], [7.15, 8.88, 27.26], [7.15, 2.26, 27.37], [7.15, 12.73, 28.6], [7.15, 6.12, 28.77], [3.06, 7.35, 3.22], [3.06, 3.51, 4.54], [3.06, 12.54, 5.8], [3.06, 8.65, 7.11], [3.06, 4.77, 8.43], [3.07, 0.88, 9.68], [3.06, 9.94, 10.91], [3.07, 6.02, 12.38], [3.05, 2.21, 13.8], [3.05, 8.97, 14.16], [1.02, 1.63, 16.5], [1.02, 5.6, 17.77], [1.02, 9.43, 19.09], [1.02, 0.41, 20.39], [1.02, 4.28, 21.67], [1.02, 8.15, 22.99], [1.02, 12.04, 24.25], [1.02, 2.97, 25.48], [1.02, 6.9, 26.94], [7.15, 7.35, 3.22], [7.15, 3.52, 4.54], [7.15, 12.54, 5.8], [7.15, 8.65, 7.11], [7.15, 4.77, 8.43], [7.14, 0.88, 9.68], [7.15, 9.94, 10.91], [7.14, 6.02, 12.39], [7.16, 2.22, 13.8], [7.16, 8.97, 14.16], [5.11, 1.63, 16.51], [5.11, 5.55, 17.79], [5.11, 9.42, 19.09], [5.11, 0.4, 20.37], [5.11, 4.28, 21.67], [5.11, 8.14, 22.99], [5.11, 12.04, 24.24], [5.11, 2.97, 25.49], [5.11, 6.9, 26.94], [1.02, 9.31, 2.43], [1.02, 2.92, 2.5], [3.07, 0.92, 3.26], [1.02, 11.91, 3.85], [1.02, 5.43, 3.86], [3.06, 9.94, 4.49], [1.02, 8.01, 5.15], [1.02, 1.56, 5.16], [3.07, 6.08, 5.82], [1.02, 10.59, 6.44], [1.02, 4.14, 6.48], [3.06, 2.19, 7.12], [1.02, 0.26, 7.74], [1.02, 6.71, 7.75], [3.06, 11.24, 8.38], [1.02, 9.28, 9.04], [1.02, 2.83, 9.08], [3.06, 7.35, 9.75], [1.02, 11.88, 10.35], [1.02, 5.46, 10.37], [3.06, 3.42, 11.03], [1.02, 1.48, 11.67], [1.02, 8.05, 11.75], [3.08, 12.44, 12.34], [1.02, 4.03, 12.7], [1.02, 10.63, 12.87], [1.02, 0.11, 14.08], [1.02, 6.77, 14.22], [1.02, 4.21, 15.23], [3.08, 6.24, 15.78], [1.02, 8.23, 16.46], [3.06, 3.6, 17.0], [3.13, 10.06, 17.08], [1.02, 12.03, 17.89], [3.05, 1.02, 18.43], [3.07, 7.52, 18.39], [1.02, 2.98, 19.04], [3.06, 4.93, 19.7], [3.08, 11.38, 19.74], [1.02, 6.86, 20.38], [3.06, 2.34, 21.0], [3.06, 8.78, 21.03], [1.02, 10.72, 21.68], [3.06, 12.66, 22.31], [3.06, 6.22, 22.31], [1.02, 1.69, 22.94], [3.06, 3.64, 23.61], [3.06, 10.08, 23.64], [1.02, 5.57, 24.31], [3.07, 1.03, 24.88], [3.07, 7.46, 24.94], [1.02, 9.49, 25.59], [3.06, 11.4, 26.22], [3.06, 4.86, 26.34], [1.02, 0.45, 26.9], [5.11, 9.31, 2.43], [5.11, 2.92, 2.5], [7.15, 0.92, 3.26], [5.11, 11.9, 3.85], [5.11, 5.43, 3.86], [7.15, 9.94, 4.49], [5.11, 8.01, 5.15], [5.11, 1.56, 5.16], [7.15, 6.08, 5.82], [5.11, 10.59, 6.44], [5.11, 4.14, 6.48], [7.15, 2.2, 7.12], [5.11, 0.26, 7.74], [5.11, 6.71, 7.75], [7.15, 11.24, 8.38], [5.11, 9.28, 9.04], [5.11, 2.84, 9.07], [7.15, 7.35, 9.75], [5.11, 11.89, 10.33], [5.11, 5.46, 10.37], [7.15, 3.42, 11.03], [5.11, 1.47, 11.69], [5.11, 8.07, 11.78], [7.13, 12.45, 12.34], [5.11, 4.02, 12.69], [5.11, 10.65, 12.84], [5.11, 0.13, 14.09], [5.11, 6.84, 14.21], [5.11, 4.24, 15.22], [3.09, 12.55, 15.81], [7.14, 6.24, 15.78], [7.13, 12.55, 15.81], [5.11, 8.26, 16.43], [7.15, 3.6, 17.0], [7.08, 10.06, 17.07], [5.11, 11.98, 17.76], [7.17, 1.02, 18.43], [7.14, 7.52, 18.39], [5.11, 2.98, 19.05], [7.16, 4.93, 19.7], [7.13, 11.37, 19.74], [5.11, 6.86, 20.37], [7.15, 2.34, 21.0], [7.15, 8.78, 21.03], [5.11, 10.73, 21.68], [7.15, 12.66, 22.31], [7.15, 6.21, 22.31], [5.11, 1.69, 22.94], [7.15, 3.64, 23.61], [7.15, 10.08, 23.64], [5.11, 5.57, 24.31], [7.15, 1.03, 24.88], [7.15, 7.46, 24.94], [5.11, 9.49, 25.59], [7.15, 11.4, 26.22], [7.15, 4.86, 26.34], [5.11, 0.45, 26.9], [1.02, 10.77, 15.59]], "top_of_the_easiest_route_A": [[3.06, 11.27, 1.95], [1.02, 10.69, 28.38], [1.02, 3.98, 28.72], [7.15, 11.27, 1.95], [5.11, 10.69, 28.38], [5.11, 3.98, 28.72], [3.06, 8.68, 0.65], [3.06, 2.18, 0.86], [1.02, 6.67, 1.2], [1.02, 0.28, 1.24], [3.06, 4.71, 1.86], [3.06, 8.88, 27.26], [3.06, 2.26, 27.37], [3.06, 12.73, 28.6], [3.06, 6.12, 28.77], [7.15, 8.68, 0.65], [7.15, 2.18, 0.86], [5.11, 6.67, 1.2], [5.11, 0.28, 1.24], [7.15, 4.71, 1.86], [7.15, 8.88, 27.26], [7.15, 2.26, 27.37], [7.15, 12.73, 28.6], [7.15, 6.12, 28.77], [3.06, 7.37, 3.22], [3.06, 3.53, 4.54], [3.05, 12.56, 5.79], [3.05, 8.67, 7.11], [3.05, 4.8, 8.42], [3.03, 0.92, 9.65], [3.03, 9.98, 10.91], [3.04, 6.06, 12.36], [2.97, 2.3, 13.78], [3.07, 8.94, 14.13], [1.02, 1.58, 16.51], [1.03, 5.57, 17.77], [1.05, 9.4, 19.12], [1.04, 0.36, 20.37], [1.04, 4.25, 21.67], [1.03, 8.12, 23.0], [1.03, 12.02, 24.26], [1.03, 2.96, 25.48], [1.02, 6.89, 26.94], [7.15, 7.36, 3.22], [7.14, 3.53, 4.54], [7.14, 12.56, 5.79], [7.14, 8.67, 7.1], [7.13, 4.81, 8.41], [7.13, 0.9, 9.7], [7.16, 9.98, 10.93], [7.13, 6.06, 12.36], [7.12, 2.29, 13.75], [7.11, 9.02, 14.19], [5.13, 1.57, 16.48], [5.13, 5.54, 17.78], [5.14, 9.38, 19.16], [5.12, 0.36, 20.38], [5.12, 4.25, 21.67], [5.12, 8.12, 23.0], [5.12, 12.02, 24.25], [5.12, 2.96, 25.48], [5.11, 6.89, 26.94], [1.02, 9.32, 2.43], [1.02, 2.92, 2.5], [3.06, 0.93, 3.26], [1.01, 11.92, 3.85], [1.01, 5.44, 3.85], [3.06, 9.96, 4.49], [1.01, 8.03, 5.14], [1.01, 1.58, 5.15], [3.05, 6.1, 5.81], [1.01, 10.61, 6.44], [1.01, 4.17, 6.47], [3.04, 2.22, 7.1], [1.0, 0.29, 7.73], [1.01, 6.74, 7.74], [3.04, 11.26, 8.38], [1.0, 9.31, 9.04], [0.99, 2.87, 9.06], [3.05, 7.38, 9.74], [0.99, 11.93, 10.36], [1.0, 5.5, 10.36], [3.03, 3.47, 11.0], [0.98, 1.53, 11.66], [1.0, 8.1, 11.78], [3.01, 12.46, 12.39], [0.99, 4.08, 12.68], [0.97, 10.69, 12.93], [0.93, 0.19, 14.05], [1.01, 6.82, 14.22], [1.02, 4.22, 15.23], [3.07, 6.25, 15.78], [1.07, 8.4, 16.35], [3.07, 3.57, 16.98], [3.16, 9.96, 17.23], [1.07, 11.99, 17.85], [3.08, 0.98, 18.41], [3.09, 7.48, 18.41], [1.04, 2.95, 19.04], [3.08, 4.88, 19.7], [3.09, 11.33, 19.79], [1.04, 6.83, 20.38], [3.08, 2.31, 20.99], [3.08, 8.75, 21.06], [1.04, 10.7, 21.7], [3.08, 12.64, 22.32], [3.08, 6.19, 22.31], [1.03, 1.67, 22.94], [3.07, 3.62, 23.61], [3.08, 10.06, 23.65], [1.03, 5.55, 24.31], [3.07, 1.02, 24.88], [3.07, 7.45, 24.94], [1.03, 9.48, 25.59], [3.07, 11.4, 26.23], [3.07, 4.86, 26.34], [1.02, 0.44, 26.9], [5.11, 9.32, 2.43], [5.11, 2.92, 2.5], [7.14, 0.93, 3.26], [5.1, 11.92, 3.85], [5.1, 5.44, 3.85], [7.14, 9.96, 4.49], [5.1, 8.03, 5.15], [5.1, 1.58, 5.16], [7.14, 6.1, 5.81], [5.1, 10.61, 6.44], [5.1, 4.17, 6.47], [7.14, 2.22, 7.11], [5.09, 0.28, 7.74], [5.09, 6.74, 7.74], [7.13, 11.26, 8.38], [5.1, 9.31, 9.05], [5.09, 2.87, 9.05], [7.14, 7.38, 9.74], [5.09, 11.91, 10.3], [5.09, 5.5, 10.36], [7.12, 3.48, 11.0], [5.06, 1.59, 11.6], [5.09, 8.1, 11.77], [7.06, 12.53, 12.28], [5.08, 4.09, 12.68], [5.1, 10.68, 12.79], [4.96, 0.35, 13.91], [5.11, 6.8, 14.2], [5.12, 4.22, 15.23], [4.92, 10.82, 15.44], [7.15, 6.25, 15.78], [7.23, 12.48, 15.74], [5.17, 8.22, 16.45], [7.16, 3.55, 17.0], [7.18, 10.03, 17.05], [5.13, 11.96, 17.87], [7.16, 0.98, 18.43], [7.18, 7.5, 18.38], [5.12, 2.94, 19.04], [7.17, 4.89, 19.7], [7.18, 11.34, 19.71], [5.13, 6.82, 20.38], [7.17, 2.31, 20.99], [7.18, 8.76, 21.05], [5.12, 10.7, 21.7], [7.17, 12.64, 22.31], [7.17, 6.18, 22.31], [5.12, 1.67, 22.94], [7.16, 3.62, 23.61], [7.16, 10.06, 23.65], [5.12, 5.55, 24.31], [7.16, 1.02, 24.88], [7.16, 7.44, 24.94], [5.11, 9.48, 25.59], [7.16, 11.4, 26.23], [7.16, 4.85, 26.34], [5.11, 0.44, 26.9], [2.0, 11.46, 15.38]]}, "run_times": ["search for forms and paths on the learned potential PET-MAD (175 atoms): 3,340 s on 16 vCPUs (AMD EPYC).", "r²SCAN relaxations of forms, paths and saddles in the DFT code, 12 runs (175 atoms): 9 to 111 s each on one H100.", "force constants on the learned potential PET-MAD, from which DFT's optimiser starts, 10 runs (175 atoms): 59 to 425 s each on 8 vCPUs (AMD EPYC, Intel Xeon).", "search for forms and paths on the learned potential PET-MAD, 11 runs (107 to 175 atoms): 3 to 199 s each on 8 vCPUs (AMD EPYC, Intel Xeon).", "r²SCAN single point, with a search for lower electronic states, in the DFT code, 8 runs (175 atoms): 35 to 78 s each on one H100.", "PBEsol stresses of the perfect crystal, for its lattice, in the DFT code (4 atoms): 5 s on 16 vCPUs (AMD EPYC).", "PBEsol single point, with a search for lower electronic states, in the DFT code, 4 runs (175 atoms): 20 to 26 s each on one H100.", "RPBE stresses of the perfect crystal, for its lattice, in the DFT code (4 atoms): 5 s on 16 vCPUs (AMD EPYC).", "RPBE single point, with a search for lower electronic states, in the DFT code, 4 runs (175 atoms): 21 to 25 s each on one H100.", "r²SCAN single point, with a search for lower electronic states, in the DFT code (176 atoms): 34 s on one H200.", "PBEsol single point, with a search for lower electronic states, in the DFT code (176 atoms): 22 s on one H200.", "RPBE single point, with a search for lower electronic states, in the DFT code (176 atoms): 19 s on one H200.", "r²SCAN relaxations of forms, paths and saddles in the DFT code, 3 runs (107 atoms): 132 to 182 s each on 8 vCPUs (AMD EPYC 9755).", "r²SCAN single point, with a search for lower electronic states, in the DFT code, 4 runs (107 to 108 atoms): 149 to 640 s each on 8 vCPUs (AMD EPYC, AMD EPYC 9755).", "PBEsol single point, with a search for lower electronic states, in the DFT code, 3 runs (107 to 108 atoms): 85 to 126 s each on 8 vCPUs (AMD EPYC, AMD EPYC 9755).", "RPBE single point, with a search for lower electronic states, in the DFT code, 3 runs (107 to 108 atoms): 95 to 202 s each on 8 vCPUs (AMD EPYC, Intel Xeon 6975P-C)."]}